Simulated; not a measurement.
{"series": "Thermal ALD on W(110) with Si2H6", "what_changes": "the metal's precursor", "about": "These values are gathered from the members' own records, and the series may have further members that aren't given here. A pair of members is compared in the methods that have both. The methods disagree on it if two put it in opposite orders, each by more than any stated margin, and it's otherwise too close to tell if one is within that margin. Signs are counted likewise. A percentage is null where the mean size is within the margin. Agreement between methods doesn't show that they're right.", "quantities": [{"quantity": "the lowest temperature at which the film grows, limited or not, in K", "methods_and_checks": ["Our own mean-field simulations of thermal ALD on one face of the film, every 25 °C from 50 to 650 °C, with rate constants from plane-wave DFT: rev-vdW-DF2's structures and vibrations, and each functional's single points. Doses are 10 Pa of the precursor for 2 s and 100 Pa of each co-reactant for 10 s. optB88-vdW is close kin to rev-vdW-DF2, and RPBE has no dispersion, which can give a molecule a false barrier to landing. The model has only the film's own surface and buries free carbon only where a quantity says so, so it can miss the decomposition that ends a real window. It assumes that by-products never return, so that an uphill cycle can run, that a dose of Si or B limits itself, and that just one layer of a compound film can react in a cycle, and mixes freely. It also assumes that H and a co-reactant's own species don't crowd the precursor's, though in DFT's layers they do. Many windows rest on that, so a note gives rev-vdW-DF2's value with shared crowding where it differs. Each cycle has its own list of steps, whose choice can change a carbon-bearing precursor's growth hundreds of times, and decide whether there is any. A full layer can jam, since a step's products need their whole size in it, which can give a false lack of growth. Growth can be very sensitive to those sizes: making one residue 7% smaller cut one cycle's a hundredfold, and giving fragments that differ only in H their own sizes, in place of one, moved some onsets by over 200 K, in several functionals alike. Growth counts as the film's where it's near its composition, the precursor doesn't go on depositing with its residues, and no one foreign solid stays favoured, with over one atom a nm² of its foreign elements on the face, through all the doses (in unlimited growth, the precursor's) of the last cycle, or of most of the last ones where they swing. One usually is after some dose, so a real film may be impure. Growth doesn't count as self-limited where a longer dose of the precursor, or of a co-reactant with Al or Zn, was found to raise the deposit steeply, to several layers. All four functionals put every checked deposition from a halide, a carbonyl or RuO4 too far uphill, by about half of its enthalpy's mean size, so a lack of growth, or etching, may be false even where they agree. This model missed our pass mark against published processes (70% of each outcome right, and temperatures within 50 K, better than guessing their median and 75% in order). So did an earlier version, whose cases guided its changes. It ran at its own doses, on flat faces, and is fitted to no case, but wasn't built blind to any. Growth counted, self-limited or not, at any temperature that the paper tried, unless one foreign solid stayed favoured. The figures are rev-vdW-DF2's. Its new cases are too few for a pass. Of 6 processes that grew the metal, it grew it in 3, but all of those are just old cases with one more dose. In 6 that grew an oxide or a nitride, it grew no metal, but nothing else either. For 7 precursors, its temperatures of decomposition were a mean 219 K from the published ones (42% of the absolute temperature; +162 K with its sign), or 120 K (23%; +40 K) if their carbon can become graphite, against 85 K for guessing their median. Many of the published ones are only upper bounds, and one is disputed. On the old cases, which are no test of the changes, it grew the metal in 19 of the 24 that did (RPBE in 4, and rev-vdW-DF2 in 2 if every adsorbate crowds every other), and wrongly in 3 of the 11 that didn't. It was off by 78 K (16%; +58 K) in 18 lowest reported temperatures of growth, against 47 K for guessing, and by 267 K (50%; +255 K) in 8 of decomposition, or 126 K (24%; +37 K) with graphite, against 86 K. Temperatures outside 50 to 650 °C count as those ends, and without graphite 9 of the 15 precursors didn't decompose below 650 °C. Most of the processes that grew the metal burn the ligands of Ru, Rh or Ir, and none confirms the model's growth from a chloride, or of a silicide or an aluminide. The model also missed our pass mark on published processes for Co, Cu, Ni, Pt, W and four nitrides, with no silicide or aluminide among them. They were listed beforehand, but the model was then changed after runs on closely related cycles, and a few weren't calculated. In rev-vdW-DF2 it grew the metal in 13 of 15 that did (7 if every adsorbate crowds every other, and 4 in RPBE), though two of those were only a Cu precursor's own decomposition. The count stayed at 13 until more of nitrogen's steps were added, which made it 14, but that came after these results had been seen, so the gain is no test. It grew the metal in just 2 of 12 more that had been set aside as poorer tests. It grew a conducting nitride in 2 of 10 that did, and only from 450 °C. Of 28 that gave an oxide, another nitride or nothing, it wrongly grew the conductor in 11 (4 with that crowding), and nothing in 14. With O₂ or O₃ as the only co-reactant, all 12 processes of Co, Cu, Ni and W really gave oxides, but it gave the metal in 7. It was off by a mean 122 K (23% of the absolute temperature; +89 K with its sign) in 11 lowest reported temperatures of growth, most of all on the nitrides, against 79 K for guessing their median. In 11 temperatures of decomposition, many only bounds and none on Cu or Ni, it was off by 264 K (51%; +264 K), or 135 K (26%; +84 K) with graphite, against 66 K. Those figures count as 650 °C the 2 that didn't grow below that, and the 7 that didn't decompose (1 with graphite)."], "members": [{"member": "W((CH3)3CN)2(N(CH3)2)2", "note": "None up to 923 K in rev-vdW-DF2, r²SCAN+rVV10, optB88-vdW and RPBE. The precursor's carbon has no sink in the model's main runs, so any that stays shuts the face, and limits the growth by assumption. A lack of deposition by the precursor alone, or a window's upper end, is therefore no sign that it's stable. In the other limit, if its carbon can also become graphite with no barrier, which may be too easy, the precursor alone first goes on depositing at 450 °C in rev-vdW-DF2. Only bare C atoms and chains become graphite, so any other fragments can jam the face, and delay that by over 100 K."}, {"member": "WBr5", "note": "Perhaps lower in RPBE. With shared crowding, none. The cycles already deposit from 323 K in rev-vdW-DF2 (solid WSi2), 373 K in r²SCAN+rVV10 (solid WSi2) and 323 K in optB88-vdW (solid WSi2), and only the favouring of that solid keeps this from counting. How much of it would form wasn't calculated. At 300 °C rev-vdW-DF2 favours solid WSi2 after Si2H6, by 0.54 eV an atom. The model keeps such atoms on top, for another dose to remove, so a real film may be less pure, or that solid. WBr4 (which is assumed to be as volatile as WCl4) leaves as fast as its vapour pressure in the model allows at 150 to 175 °C in rev-vdW-DF2; 75 and 125 °C in r²SCAN+rVV10; 150 to 225 °C in optB88-vdW. That rate is an upper bound, and the pressure can be several powers of ten off, so any etching, onset or end of growth there is unsure. ", "rev-vdW-DF2": 448.0, "r²SCAN+rVV10": 498.0, "optB88-vdW": 423.0, "RPBE": 323.0}, {"member": "WCl5", "note": "With shared crowding, none. At 325 °C rev-vdW-DF2 favours solid WCl3 after WCl5, by 0.12 eV an atom; and WSi2 after Si2H6, by 0.56 eV an atom. The model keeps such atoms on top, for another dose to remove, so a real film may be less pure, or that solid. WCl4 leaves as fast as its vapour pressure in the model allows at 125 to 175 °C in rev-vdW-DF2; 75 °C in r²SCAN+rVV10; 150 to 225 °C in optB88-vdW. That rate is an upper bound, and the pressure can be several powers of ten off, so any etching, onset or end of growth there is unsure. Up to 400 °C the film is etched as WCl4 in only some functionals (400 °C in RPBE), so that may be their error.", "rev-vdW-DF2": 423.0, "r²SCAN+rVV10": 673.0, "optB88-vdW": 398.0, "RPBE": 623.0}, {"member": "WCl6", "note": "With shared crowding, 698 K. At 350 °C rev-vdW-DF2 favours solid WCl3 after WCl6, by 0.16 eV an atom; and WSi2 after Si2H6, by 0.55 eV an atom. The model keeps such atoms on top, for another dose to remove, so a real film may be less pure, or that solid. WCl4 or WCl5 leaves as fast as its vapour pressure in the model allows at 125 °C in rev-vdW-DF2; 50 to 100 °C in optB88-vdW. That rate is an upper bound, and the pressure can be several powers of ten off, so any etching, onset or end of growth there is unsure.", "rev-vdW-DF2": 573.0, "r²SCAN+rVV10": 698.0, "optB88-vdW": 548.0, "RPBE": 548.0}, {"member": "WF6", "note": "With shared crowding, none. The cycles already deposit from 348 K in rev-vdW-DF2 (solid WSi2), 398 K in r²SCAN+rVV10 (solid WSi2), 348 K in optB88-vdW (solid WSi2) and 373 K in RPBE (solid WSi2), and only the favouring of that solid keeps this from counting. How much of it would form wasn't calculated. At 275 °C rev-vdW-DF2 favours solid WSi2 after Si2H6, by 0.56 eV an atom. The model keeps such atoms on top, for another dose to remove, so a real film may be less pure, or that solid. ", "rev-vdW-DF2": 398.0, "r²SCAN+rVV10": 448.0, "optB88-vdW": 398.0, "RPBE": 423.0}, {"member": "WO2Cl2", "note": "None up to 923 K in rev-vdW-DF2, r²SCAN+rVV10 and optB88-vdW. With shared crowding, 873 K. The cycles already deposit from 848 K in rev-vdW-DF2 (solid SiO2), 848 K in optB88-vdW (solid SiO2) and 723 K in RPBE (solid SiO2), and only the favouring of that solid keeps this from counting. How much of it would form wasn't calculated. SiO or WO2Cl leaves as fast as its vapour pressure in the model allows at 550 to 650 °C in rev-vdW-DF2; 550 to 650 °C in optB88-vdW; 425 to 525 °C in RPBE. That rate is an upper bound, and the pressure can be several powers of ten off, so any etching, onset or end of growth there is unsure. In rev-vdW-DF2 WO2Cl2's dose is over 10,000 times its vapour pressure at 50 °C, so it would probably just condense there. The model doesn't let it, so any growth there may be false. Near or below the simulated amounts of O*, DFT's layers rebuild the face or react, so their saturation is unsure, and a real face may go on reacting.", "RPBE": 798.0}, {"member": "WOCl4", "note": "None up to 923 K in r²SCAN+rVV10. With shared crowding, 848 K. At 350 °C rev-vdW-DF2 favours solid WCl3 after WOCl4, by 0.09 eV an atom; and WSi2 after Si2H6, by 0.56 eV an atom. The model keeps such atoms on top, for another dose to remove, so a real film may be less pure, or that solid. SiO or WCl4 or WOCl3 leaves as fast as its vapour pressure in the model allows at 125 to 150 and 550 to 650 °C in rev-vdW-DF2; 75 °C in r²SCAN+rVV10; 175 to 200 and 550 to 650 °C in optB88-vdW; 425 to 450 °C in RPBE. That rate is an upper bound, and the pressure can be several powers of ten off, so any etching, onset or end of growth there is unsure. ", "rev-vdW-DF2": 398.0, "optB88-vdW": 398.0, "RPBE": 623.0}, {"member": "WOF4", "note": "With shared crowding, 848 K. The cycles already deposit from 398 K in rev-vdW-DF2 (solid WSi2), 498 K in r²SCAN+rVV10 (solid SiO2), 423 K in optB88-vdW (solid SiO2) and 398 K in RPBE (solid WSi2), and only the favouring of that solid keeps this from counting. How much of it would form wasn't calculated. At 300 °C rev-vdW-DF2 favours solid WSi2 after Si2H6, by 0.57 eV an atom. The model keeps such atoms on top, for another dose to remove, so a real film may be less pure, or that solid. SiO or WO2F2 leaves as fast as its vapour pressure in the model allows at 100 to 150 and 550 to 650 °C in rev-vdW-DF2; 200 to 275 °C in r²SCAN+rVV10; 150 to 225 and 550 to 650 °C in optB88-vdW; 425 to 500 °C in RPBE. That rate is an upper bound, and the pressure can be several powers of ten off, so any etching, onset or end of growth there is unsure. At 100 to 125 °C in rev-vdW-DF2 the cycles don't settle, but swing, and their mean is given. Such swings need the model's uniform layer, and may not be real. Near or below the simulated amounts of O*, DFT's layers rebuild the face or react, so their saturation is unsure, and a real face may go on reacting.", "rev-vdW-DF2": 448.0, "r²SCAN+rVV10": 548.0, "optB88-vdW": 498.0, "RPBE": 448.0}], "agreement": {"margin": 25.0, "all methods but RPBE": {"on_each_member's_sign": {"agree": 6, "disagree": 0}, "on_each_pair's_order": {"agree": 6, "disagree": 1, "too_close_to_tell": 8}}, "all methods": {"on_each_member's_sign": {"agree": 6, "disagree": 0}, "on_each_pair's_order": {"agree": 3, "disagree": 6, "too_close_to_tell": 6}}, "optB88-vdW against rev-vdW-DF2": {"on_each_member's_sign": {"agree": 6, "disagree": 0}, "on_each_pair's_order": {"agree": 7, "disagree": 0, "too_close_to_tell": 8}, "mean_difference": -4.17, "mean_absolute_difference_as_percent_of_the_mean_size": 4.7, "mean_absolute_difference_in_changes_between_members_as_percent_of_their_mean_size": 45.2}, "r²SCAN+rVV10 against rev-vdW-DF2": {"on_each_member's_sign": {"agree": 5, "disagree": 0}, "on_each_pair's_order": {"agree": 5, "disagree": 0, "too_close_to_tell": 5}, "mean_difference": 115.0, "mean_absolute_difference_as_percent_of_the_mean_size": 25.1, "mean_absolute_difference_in_changes_between_members_as_percent_of_their_mean_size": 126.7}, "RPBE against rev-vdW-DF2": {"on_each_member's_sign": {"agree": 6, "disagree": 0}, "on_each_pair's_order": {"agree": 3, "disagree": 5, "too_close_to_tell": 7}, "mean_difference": 50.0, "mean_absolute_difference_as_percent_of_the_mean_size": 22.3, "mean_absolute_difference_in_changes_between_members_as_percent_of_their_mean_size": 233.3}}}, {"quantity": "the width of the film's window of self-limited growth up to 400 °C, in K (25 for each temperature in it)", "methods_and_checks": ["Our own mean-field simulations of thermal ALD on one face of the film, every 25 °C from 50 to 650 °C, with rate constants from plane-wave DFT: rev-vdW-DF2's structures and vibrations, and each functional's single points. Doses are 10 Pa of the precursor for 2 s and 100 Pa of each co-reactant for 10 s. optB88-vdW is close kin to rev-vdW-DF2, and RPBE has no dispersion, which can give a molecule a false barrier to landing. The model has only the film's own surface and buries free carbon only where a quantity says so, so it can miss the decomposition that ends a real window. It assumes that by-products never return, so that an uphill cycle can run, that a dose of Si or B limits itself, and that just one layer of a compound film can react in a cycle, and mixes freely. It also assumes that H and a co-reactant's own species don't crowd the precursor's, though in DFT's layers they do. Many windows rest on that, so a note gives rev-vdW-DF2's value with shared crowding where it differs. Each cycle has its own list of steps, whose choice can change a carbon-bearing precursor's growth hundreds of times, and decide whether there is any. A full layer can jam, since a step's products need their whole size in it, which can give a false lack of growth. Growth can be very sensitive to those sizes: making one residue 7% smaller cut one cycle's a hundredfold, and giving fragments that differ only in H their own sizes, in place of one, moved some onsets by over 200 K, in several functionals alike. Growth counts as the film's where it's near its composition, the precursor doesn't go on depositing with its residues, and no one foreign solid stays favoured, with over one atom a nm² of its foreign elements on the face, through all the doses (in unlimited growth, the precursor's) of the last cycle, or of most of the last ones where they swing. One usually is after some dose, so a real film may be impure. Growth doesn't count as self-limited where a longer dose of the precursor, or of a co-reactant with Al or Zn, was found to raise the deposit steeply, to several layers. All four functionals put every checked deposition from a halide, a carbonyl or RuO4 too far uphill, by about half of its enthalpy's mean size, so a lack of growth, or etching, may be false even where they agree. This model missed our pass mark against published processes (70% of each outcome right, and temperatures within 50 K, better than guessing their median and 75% in order). So did an earlier version, whose cases guided its changes. It ran at its own doses, on flat faces, and is fitted to no case, but wasn't built blind to any. Growth counted, self-limited or not, at any temperature that the paper tried, unless one foreign solid stayed favoured. The figures are rev-vdW-DF2's. Its new cases are too few for a pass. Of 6 processes that grew the metal, it grew it in 3, but all of those are just old cases with one more dose. In 6 that grew an oxide or a nitride, it grew no metal, but nothing else either. For 7 precursors, its temperatures of decomposition were a mean 219 K from the published ones (42% of the absolute temperature; +162 K with its sign), or 120 K (23%; +40 K) if their carbon can become graphite, against 85 K for guessing their median. Many of the published ones are only upper bounds, and one is disputed. On the old cases, which are no test of the changes, it grew the metal in 19 of the 24 that did (RPBE in 4, and rev-vdW-DF2 in 2 if every adsorbate crowds every other), and wrongly in 3 of the 11 that didn't. It was off by 78 K (16%; +58 K) in 18 lowest reported temperatures of growth, against 47 K for guessing, and by 267 K (50%; +255 K) in 8 of decomposition, or 126 K (24%; +37 K) with graphite, against 86 K. Temperatures outside 50 to 650 °C count as those ends, and without graphite 9 of the 15 precursors didn't decompose below 650 °C. Most of the processes that grew the metal burn the ligands of Ru, Rh or Ir, and none confirms the model's growth from a chloride, or of a silicide or an aluminide. The model also missed our pass mark on published processes for Co, Cu, Ni, Pt, W and four nitrides, with no silicide or aluminide among them. They were listed beforehand, but the model was then changed after runs on closely related cycles, and a few weren't calculated. In rev-vdW-DF2 it grew the metal in 13 of 15 that did (7 if every adsorbate crowds every other, and 4 in RPBE), though two of those were only a Cu precursor's own decomposition. The count stayed at 13 until more of nitrogen's steps were added, which made it 14, but that came after these results had been seen, so the gain is no test. It grew the metal in just 2 of 12 more that had been set aside as poorer tests. It grew a conducting nitride in 2 of 10 that did, and only from 450 °C. Of 28 that gave an oxide, another nitride or nothing, it wrongly grew the conductor in 11 (4 with that crowding), and nothing in 14. With O₂ or O₃ as the only co-reactant, all 12 processes of Co, Cu, Ni and W really gave oxides, but it gave the metal in 7. It was off by a mean 122 K (23% of the absolute temperature; +89 K with its sign) in 11 lowest reported temperatures of growth, most of all on the nitrides, against 79 K for guessing their median. In 11 temperatures of decomposition, many only bounds and none on Cu or Ni, it was off by 264 K (51%; +264 K), or 135 K (26%; +84 K) with graphite, against 66 K. Those figures count as 650 °C the 2 that didn't grow below that, and the 7 that didn't decompose (1 with graphite)."], "members": [{"member": "W((CH3)3CN)2(N(CH3)2)2", "note": "The precursor's carbon has no sink in the model's main runs, so any that stays shuts the face, and limits the growth by assumption. A lack of deposition by the precursor alone, or a window's upper end, is therefore no sign that it's stable. In the other limit, if its carbon can also become graphite with no barrier, which may be too easy, the precursor alone first goes on depositing at 450 °C in rev-vdW-DF2. Only bare C atoms and chains become graphite, so any other fragments can jam the face, and delay that by over 100 K.", "rev-vdW-DF2": 0.0, "r²SCAN+rVV10": 0.0, "optB88-vdW": 0.0, "RPBE": 0.0}, {"member": "WBr5", "note": "With shared crowding, 0 K. At 300 °C rev-vdW-DF2 favours solid WSi2 after Si2H6, by 0.54 eV an atom. The model keeps such atoms on top, for another dose to remove, so a real film may be less pure, or that solid. WBr4 (which is assumed to be as volatile as WCl4) leaves as fast as its vapour pressure in the model allows at 150 to 175 °C in rev-vdW-DF2; 75 and 125 °C in r²SCAN+rVV10; 150 to 225 °C in optB88-vdW. That rate is an upper bound, and the pressure can be several powers of ten off, so any etching, onset or end of growth there is unsure. ", "rev-vdW-DF2": 250.0, "r²SCAN+rVV10": 200.0, "optB88-vdW": 275.0, "RPBE": 375.0}, {"member": "WCl5", "note": "With shared crowding, 0 K. At 325 °C rev-vdW-DF2 favours solid WCl3 after WCl5, by 0.12 eV an atom; and WSi2 after Si2H6, by 0.56 eV an atom. The model keeps such atoms on top, for another dose to remove, so a real film may be less pure, or that solid. WCl4 leaves as fast as its vapour pressure in the model allows at 125 to 175 °C in rev-vdW-DF2; 75 °C in r²SCAN+rVV10; 150 to 225 °C in optB88-vdW. That rate is an upper bound, and the pressure can be several powers of ten off, so any etching, onset or end of growth there is unsure. Up to 400 °C the film is etched as WCl4 in only some functionals (400 °C in RPBE), so that may be their error.", "rev-vdW-DF2": 175.0, "r²SCAN+rVV10": 25.0, "optB88-vdW": 300.0, "RPBE": 50.0}, {"member": "WCl6", "note": "With shared crowding, 0 K. At 350 °C rev-vdW-DF2 favours solid WCl3 after WCl6, by 0.16 eV an atom; and WSi2 after Si2H6, by 0.55 eV an atom. The model keeps such atoms on top, for another dose to remove, so a real film may be less pure, or that solid. WCl4 or WCl5 leaves as fast as its vapour pressure in the model allows at 125 °C in rev-vdW-DF2; 50 to 100 °C in optB88-vdW. That rate is an upper bound, and the pressure can be several powers of ten off, so any etching, onset or end of growth there is unsure.", "rev-vdW-DF2": 125.0, "r²SCAN+rVV10": 0.0, "optB88-vdW": 150.0, "RPBE": 150.0}, {"member": "WF6", "note": "With shared crowding, 0 K. At 275 °C rev-vdW-DF2 favours solid WSi2 after Si2H6, by 0.56 eV an atom. The model keeps such atoms on top, for another dose to remove, so a real film may be less pure, or that solid. ", "rev-vdW-DF2": 300.0, "r²SCAN+rVV10": 250.0, "optB88-vdW": 300.0, "RPBE": 275.0}, {"member": "WO2Cl2", "note": "SiO or WO2Cl leaves as fast as its vapour pressure in the model allows at 550 to 650 °C in rev-vdW-DF2; 550 to 650 °C in optB88-vdW; 425 to 525 °C in RPBE. That rate is an upper bound, and the pressure can be several powers of ten off, so any etching, onset or end of growth there is unsure. In rev-vdW-DF2 WO2Cl2's dose is over 10,000 times its vapour pressure at 50 °C, so it would probably just condense there. The model doesn't let it, so any growth there may be false. Near or below the simulated amounts of O*, DFT's layers rebuild the face or react, so their saturation is unsure, and a real face may go on reacting.", "rev-vdW-DF2": 0.0, "r²SCAN+rVV10": 0.0, "optB88-vdW": 0.0, "RPBE": 0.0}, {"member": "WOCl4", "note": "With shared crowding, 0 K. At 350 °C rev-vdW-DF2 favours solid WCl3 after WOCl4, by 0.09 eV an atom; and WSi2 after Si2H6, by 0.56 eV an atom. The model keeps such atoms on top, for another dose to remove, so a real film may be less pure, or that solid. SiO or WCl4 or WOCl3 leaves as fast as its vapour pressure in the model allows at 125 to 150 and 550 to 650 °C in rev-vdW-DF2; 75 °C in r²SCAN+rVV10; 175 to 200 and 550 to 650 °C in optB88-vdW; 425 to 450 °C in RPBE. That rate is an upper bound, and the pressure can be several powers of ten off, so any etching, onset or end of growth there is unsure. ", "rev-vdW-DF2": 150.0, "r²SCAN+rVV10": 0.0, "optB88-vdW": 250.0, "RPBE": 75.0}, {"member": "WOF4", "note": "With shared crowding, 0 K. At 300 °C rev-vdW-DF2 favours solid WSi2 after Si2H6, by 0.57 eV an atom. The model keeps such atoms on top, for another dose to remove, so a real film may be less pure, or that solid. SiO or WO2F2 leaves as fast as its vapour pressure in the model allows at 100 to 150 and 550 to 650 °C in rev-vdW-DF2; 200 to 275 °C in r²SCAN+rVV10; 150 to 225 and 550 to 650 °C in optB88-vdW; 425 to 500 °C in RPBE. That rate is an upper bound, and the pressure can be several powers of ten off, so any etching, onset or end of growth there is unsure. At 100 to 125 °C in rev-vdW-DF2 the cycles don't settle, but swing, and their mean is given. Such swings need the model's uniform layer, and may not be real. Near or below the simulated amounts of O*, DFT's layers rebuild the face or react, so their saturation is unsure, and a real face may go on reacting.", "rev-vdW-DF2": 250.0, "r²SCAN+rVV10": 150.0, "optB88-vdW": 200.0, "RPBE": 250.0}], "agreement": {"margin": 25.0, "all methods but RPBE": {"on_each_member's_sign": {"agree": 3, "disagree": 0, "too_close_to_tell": 5}, "on_each_pair's_order": {"agree": 11, "disagree": 2, "too_close_to_tell": 15}}, "all methods": {"on_each_member's_sign": {"agree": 3, "disagree": 0, "too_close_to_tell": 5}, "on_each_pair's_order": {"agree": 10, "disagree": 5, "too_close_to_tell": 13}}, "r²SCAN+rVV10 against rev-vdW-DF2": {"on_each_member's_sign": {"agree": 3, "disagree": 0, "too_close_to_tell": 5}, "on_each_pair's_order": {"agree": 17, "disagree": 0, "too_close_to_tell": 11}, "mean_difference": -78.1, "mean_absolute_difference_as_percent_of_the_mean_size": 50.0, "mean_absolute_difference_in_changes_between_members_as_percent_of_their_mean_size": 55.3}, "optB88-vdW against rev-vdW-DF2": {"on_each_member's_sign": {"agree": 6, "disagree": 0, "too_close_to_tell": 2}, "on_each_pair's_order": {"agree": 18, "disagree": 2, "too_close_to_tell": 8}, "mean_difference": 28.1, "mean_absolute_difference_as_percent_of_the_mean_size": 26.0, "mean_absolute_difference_in_changes_between_members_as_percent_of_their_mean_size": 48.7}, "RPBE against rev-vdW-DF2": {"on_each_member's_sign": {"agree": 6, "disagree": 0, "too_close_to_tell": 2}, "on_each_pair's_order": {"agree": 21, "disagree": 2, "too_close_to_tell": 5}, "mean_difference": -9.38, "mean_absolute_difference_as_percent_of_the_mean_size": 30.0, "mean_absolute_difference_in_changes_between_members_as_percent_of_their_mean_size": 62.0}}}]}